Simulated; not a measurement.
{"series": "Thermal ALD on δ-Ni₂Si(100) with SiH3CH3", "what_changes": "the metal's precursor", "about": "These values are gathered from the members' own records, and the series may have further members that aren't given here. A pair of members is compared in the methods that have both. The methods disagree on it if two put it in opposite orders, each by more than any stated margin, and it's otherwise too close to tell if one is within that margin. Signs are counted likewise. A percentage is null where the mean size is within the margin. Agreement between methods doesn't show that they're right.", "quantities": [{"quantity": "the lowest temperature at which the precursor by itself goes on depositing its metal, or a carbide, nitride, oxide or phosphide of it, in K", "methods_and_checks": ["Our own mean-field simulations of thermal ALD on one face of the film, every 25 °C from 50 to 650 °C, with rate constants from plane-wave DFT: rev-vdW-DF2's structures and vibrations, and each functional's single points. Doses are 10 Pa of the precursor for 2 s and 100 Pa of each co-reactant for 10 s. optB88-vdW is close kin to rev-vdW-DF2, and RPBE has no dispersion, which can give a molecule a false barrier to landing. The model has only the film's own surface and buries free carbon only where a quantity says so, so it can miss the decomposition that ends a real window. It assumes that by-products never return, so that an uphill cycle can run, that a dose of Si or B limits itself, and that just one layer of a compound film can react in a cycle, and mixes freely. It also assumes that H and a co-reactant's own species don't crowd the precursor's, though in DFT's layers they do. Many windows rest on that, so a note gives rev-vdW-DF2's value with shared crowding where it differs. Each cycle has its own list of steps, whose choice can change a carbon-bearing precursor's growth hundreds of times, and decide whether there is any. A full layer can jam, since a step's products need their whole size in it, which can give a false lack of growth. Growth can be very sensitive to those sizes: making one residue 7% smaller cut one cycle's a hundredfold, and giving fragments that differ only in H their own sizes, in place of one, moved some onsets by over 200 K, in several functionals alike. Growth counts as the film's where it's near its composition, the precursor doesn't go on depositing with its residues, and no one foreign solid stays favoured, with over one atom a nm² of its foreign elements on the face, through all the doses (in unlimited growth, the precursor's) of the last cycle, or of most of the last ones where they swing. One usually is after some dose, so a real film may be impure. Growth doesn't count as self-limited where a longer dose of the precursor, or of a co-reactant with Al or Zn, was found to raise the deposit steeply, to several layers. All four functionals put every checked deposition from a halide, a carbonyl or RuO4 too far uphill, by about half of its enthalpy's mean size, so a lack of growth, or etching, may be false even where they agree. This model missed our pass mark against published processes (70% of each outcome right, and temperatures within 50 K, better than guessing their median and 75% in order). So did an earlier version, whose cases guided its changes. It ran at its own doses, on flat faces, and is fitted to no case, but wasn't built blind to any. Growth counted, self-limited or not, at any temperature that the paper tried, unless one foreign solid stayed favoured. The figures are rev-vdW-DF2's. Its new cases are too few for a pass. Of 6 processes that grew the metal, it grew it in 3, but all of those are just old cases with one more dose. In 6 that grew an oxide or a nitride, it grew no metal, but nothing else either. For 7 precursors, its temperatures of decomposition were a mean 219 K from the published ones (42% of the absolute temperature; +162 K with its sign), or 120 K (23%; +40 K) if their carbon can become graphite, against 85 K for guessing their median. Many of the published ones are only upper bounds, and one is disputed. On the old cases, which are no test of the changes, it grew the metal in 19 of the 24 that did (RPBE in 4, and rev-vdW-DF2 in 2 if every adsorbate crowds every other), and wrongly in 3 of the 11 that didn't. It was off by 78 K (16%; +58 K) in 18 lowest reported temperatures of growth, against 47 K for guessing, and by 267 K (50%; +255 K) in 8 of decomposition, or 126 K (24%; +37 K) with graphite, against 86 K. Temperatures outside 50 to 650 °C count as those ends, and without graphite 9 of the 15 precursors didn't decompose below 650 °C. Most of the processes that grew the metal burn the ligands of Ru, Rh or Ir, and none confirms the model's growth from a chloride, or of a silicide or an aluminide. The model also missed our pass mark on published processes for Co, Cu, Ni, Pt, W and four nitrides, with no silicide or aluminide among them. They were listed beforehand, but the model was then changed after runs on closely related cycles, and a few weren't calculated. In rev-vdW-DF2 it grew the metal in 13 of 15 that did (7 if every adsorbate crowds every other, and 4 in RPBE), though two of those were only a Cu precursor's own decomposition. The count stayed at 13 until more of nitrogen's steps were added, which made it 14, but that came after these results had been seen, so the gain is no test. It grew the metal in just 2 of 12 more that had been set aside as poorer tests. It grew a conducting nitride in 2 of 10 that did, and only from 450 °C. Of 28 that gave an oxide, another nitride or nothing, it wrongly grew the conductor in 11 (4 with that crowding), and nothing in 14. With O₂ or O₃ as the only co-reactant, all 12 processes of Co, Cu, Ni and W really gave oxides, but it gave the metal in 7. It was off by a mean 122 K (23% of the absolute temperature; +89 K with its sign) in 11 lowest reported temperatures of growth, most of all on the nitrides, against 79 K for guessing their median. In 11 temperatures of decomposition, many only bounds and none on Cu or Ni, it was off by 264 K (51%; +264 K), or 135 K (26%; +84 K) with graphite, against 66 K. Those figures count as 650 °C the 2 that didn't grow below that, and the 7 that didn't decompose (1 with graphite)."], "members": [{"member": "Ni(CH2CHCH2)2", "note": "With shared crowding, 323 K. Any metal from the precursor by itself grows at this compound face's rates, though it would soon cover the face, so such growth may be false. As the precursor lands, a ligand already lets go of much of its hold on the metal, so its binding includes that, and its first barriers aren't those of the whole molecule. Whether a search finds such a form is partly chance, and can make similar precursors' binding differ by over 2 eV. The precursor's carbon has no sink in the model's main runs, so any that stays shuts the face, and limits the growth by assumption. A lack of deposition by the precursor alone, or a window's upper end, is therefore no sign that it's stable. In the other limit, if its carbon can also become graphite with no barrier, which may be too easy, the precursor alone first goes on depositing at 125 °C in rev-vdW-DF2. Only bare C atoms and chains become graphite, so any other fragments can jam the face, and delay that by over 100 K.", "rev-vdW-DF2": 398.0, "r²SCAN+rVV10": 423.0, "optB88-vdW": 398.0, "RPBE": 373.0}, {"member": "Ni(CH2CHCH2)Cp", "note": "No temperature can be given in rev-vdW-DF2, optB88-vdW and RPBE. With shared crowding, 673 K. Any metal from the precursor by itself grows at this compound face's rates, though it would soon cover the face, so such growth may be false. As the precursor lands, a ligand already lets go of much of its hold on the metal, so its binding includes that, and its first barriers aren't those of the whole molecule. Whether a search finds such a form is partly chance, and can make similar precursors' binding differ by over 2 eV. The precursor's carbon has no sink in the model's main runs, so any that stays shuts the face, and limits the growth by assumption. A lack of deposition by the precursor alone, or a window's upper end, is therefore no sign that it's stable. In the other limit, if its carbon can also become graphite with no barrier, which may be too easy, the precursor alone first goes on depositing at 475 °C in rev-vdW-DF2. Only bare C atoms and chains become graphite, so any other fragments can jam the face, and delay that by over 100 K.", "r²SCAN+rVV10": 873.0}, {"member": "Ni(CO)4", "note": "Perhaps lower in rev-vdW-DF2, r²SCAN+rVV10, optB88-vdW and RPBE. Any metal from the precursor by itself grows at this compound face's rates, though it would soon cover the face, so such growth may be false. The precursor's carbon has no sink in the model's main runs, so any that stays shuts the face, and limits the growth by assumption. A lack of deposition by the precursor alone, or a window's upper end, is therefore no sign that it's stable. In the other limit, if its carbon can also become graphite with no barrier, which may be too easy, the precursor alone first goes on depositing at 50 °C in rev-vdW-DF2. Only bare C atoms and chains become graphite, so any other fragments can jam the face, and delay that by over 100 K.", "rev-vdW-DF2": 323.0, "r²SCAN+rVV10": 323.0, "optB88-vdW": 323.0, "RPBE": 323.0}, {"member": "Ni(EtCp)2", "note": "No temperature can be given in r²SCAN+rVV10 and RPBE. Any metal from the precursor by itself grows at this compound face's rates, though it would soon cover the face, so such growth may be false. The precursor's carbon has no sink in the model's main runs, so any that stays shuts the face, and limits the growth by assumption. A lack of deposition by the precursor alone, or a window's upper end, is therefore no sign that it's stable. In the other limit, if its carbon can also become graphite with no barrier, which may be too easy, the precursor alone first goes on depositing at 225 °C in rev-vdW-DF2. Only bare C atoms and chains become graphite, so any other fragments can jam the face, and delay that by over 100 K.", "rev-vdW-DF2": 498.0, "optB88-vdW": 498.0}, {"member": "Ni(Me-amd)2", "note": "Perhaps lower in rev-vdW-DF2, r²SCAN+rVV10, optB88-vdW and RPBE. Any metal from the precursor by itself grows at this compound face's rates, though it would soon cover the face, so such growth may be false. As the precursor lands, a ligand already lets go of much of its hold on the metal, so its binding includes that, and its first barriers aren't those of the whole molecule. Whether a search finds such a form is partly chance, and can make similar precursors' binding differ by over 2 eV. The precursor's carbon has no sink in the model's main runs, so any that stays shuts the face, and limits the growth by assumption. A lack of deposition by the precursor alone, or a window's upper end, is therefore no sign that it's stable. In the other limit, if its carbon can also become graphite with no barrier, which may be too easy, the precursor alone first goes on depositing at 50 °C in rev-vdW-DF2. Only bare C atoms and chains become graphite, so any other fragments can jam the face, and delay that by over 100 K.", "rev-vdW-DF2": 323.0, "r²SCAN+rVV10": 323.0, "optB88-vdW": 323.0, "RPBE": 323.0}, {"member": "Ni(PF3)4", "note": "None up to 923 K in RPBE. Perhaps lower in r²SCAN+rVV10. Any metal from the precursor by itself grows at this compound face's rates, though it would soon cover the face, so such growth may be false.", "rev-vdW-DF2": 348.0, "r²SCAN+rVV10": 323.0, "optB88-vdW": 348.0}, {"member": "Ni(dmap)2", "note": "No temperature can be given in RPBE. With shared crowding, 323 K. Any metal from the precursor by itself grows at this compound face's rates, though it would soon cover the face, so such growth may be false. The precursor's carbon has no sink in the model's main runs, so any that stays shuts the face, and limits the growth by assumption. A lack of deposition by the precursor alone, or a window's upper end, is therefore no sign that it's stable. In the other limit, if its carbon can also become graphite with no barrier, which may be too easy, the precursor alone first goes on depositing at 425 °C in rev-vdW-DF2. Only bare C atoms and chains become graphite, so any other fragments can jam the face, and delay that by over 100 K.", "rev-vdW-DF2": 698.0, "r²SCAN+rVV10": 748.0, "optB88-vdW": 723.0}, {"member": "Ni(iPr-amd)2", "note": "No temperature can be given in RPBE. Perhaps lower in optB88-vdW. With shared crowding, 323 K. Any metal from the precursor by itself grows at this compound face's rates, though it would soon cover the face, so such growth may be false. The precursor's carbon has no sink in the model's main runs, so any that stays shuts the face, and limits the growth by assumption. A lack of deposition by the precursor alone, or a window's upper end, is therefore no sign that it's stable. In the other limit, if its carbon can also become graphite with no barrier, which may be too easy, the precursor alone first goes on depositing at 200 °C in rev-vdW-DF2. Only bare C atoms and chains become graphite, so any other fragments can jam the face, and delay that by over 100 K.", "rev-vdW-DF2": 473.0, "r²SCAN+rVV10": 548.0, "optB88-vdW": 323.0}, {"member": "Ni(iPr-dad)2", "note": "No temperature can be given in RPBE. With shared crowding, 523 K. Any metal from the precursor by itself grows at this compound face's rates, though it would soon cover the face, so such growth may be false. At 250 to 275 °C in optB88-vdW the deposit rises in step with the precursor's dose, though the precursor alone deposits almost nothing. That run has only the shared steps, and may crowd the precursor's own O, N or Si differently, so either result may be false. The precursor's carbon has no sink in the model's main runs, so any that stays shuts the face, and limits the growth by assumption. A lack of deposition by the precursor alone, or a window's upper end, is therefore no sign that it's stable. In the other limit, if its carbon can also become graphite with no barrier, which may be too easy, the precursor alone first goes on depositing at 225 °C in rev-vdW-DF2. Only bare C atoms and chains become graphite, so any other fragments can jam the face, and delay that by over 100 K.", "rev-vdW-DF2": 498.0, "r²SCAN+rVV10": 548.0, "optB88-vdW": 473.0}, {"member": "Ni(tmeda)Cl2", "note": "With shared crowding, 673 K. Any metal from the precursor by itself grows at this compound face's rates, though it would soon cover the face, so such growth may be false. The precursor's carbon has no sink in the model's main runs, so any that stays shuts the face, and limits the growth by assumption. A lack of deposition by the precursor alone, or a window's upper end, is therefore no sign that it's stable. In the other limit, if its carbon can also become graphite with no barrier, which may be too easy, the precursor alone first goes on depositing at 350 °C in rev-vdW-DF2. Only bare C atoms and chains become graphite, so any other fragments can jam the face, and delay that by over 100 K. NiCl2 leaves as fast as its vapour pressure in the model allows at 350 to 375 °C in r²SCAN+rVV10. That rate is an upper bound, and the pressure can be several powers of ten off, so any etching, onset or end of growth there is unsure. Each functional takes free Ni(tmeda)Cl2 at its own lowest spin, with 0 unpaired electrons in rev-vdW-DF2, but 2 in r²SCAN+rVV10 and 2 in RPBE. On the face they all began from rev-vdW-DF2's spin, so one that favours another may bind it too weakly, by up to several tenths of an eV.", "rev-vdW-DF2": 623.0, "r²SCAN+rVV10": 723.0, "optB88-vdW": 673.0, "RPBE": 848.0}, {"member": "NiCl2", "note": "For this halide the functionals may err downhill. rev-vdW-DF2's enthalpy of NiCl2(g) → Ni(s) + Cl2(g) at 25 °C is 0.29 eV, 63% under CCSD(T)'s 0.78 (which uses the metal's measured sublimation), and optB88-vdW's is near it. So their growth, above all by the precursor alone, may be false or begin too cold. Any metal from the precursor by itself grows at this compound face's rates, though it would soon cover the face, so such growth may be false. In rev-vdW-DF2 NiCl2's dose is over 10,000 times its vapour pressure at 50 to 275 °C, so it would probably just condense there. The model doesn't let it, so any growth there may be false.", "rev-vdW-DF2": 448.0, "r²SCAN+rVV10": 923.0, "optB88-vdW": 498.0, "RPBE": 898.0}, {"member": "NiCp(NO)", "note": "No temperature can be given in rev-vdW-DF2, r²SCAN+rVV10, optB88-vdW and RPBE. With shared crowding, 798 K. As the precursor lands, a ligand already lets go of much of its hold on the metal, so its binding includes that, and its first barriers aren't those of the whole molecule. Whether a search finds such a form is partly chance, and can make similar precursors' binding differ by over 2 eV. The precursor's carbon has no sink in the model's main runs, so any that stays shuts the face, and limits the growth by assumption. A lack of deposition by the precursor alone, or a window's upper end, is therefore no sign that it's stable. In the other limit, if its carbon can also become graphite with no barrier, which may be too easy, the precursor alone first goes on depositing at 475 °C in rev-vdW-DF2. Only bare C atoms and chains become graphite, so any other fragments can jam the face, and delay that by over 100 K."}, {"member": "NiCp2", "note": "No temperature can be given in rev-vdW-DF2, r²SCAN+rVV10, optB88-vdW and RPBE. With shared crowding, 798 K. The precursor's carbon has no sink in the model's main runs, so any that stays shuts the face, and limits the growth by assumption. A lack of deposition by the precursor alone, or a window's upper end, is therefore no sign that it's stable. In the other limit, if its carbon can also become graphite with no barrier, which may be too easy, the precursor alone first goes on depositing at 450 °C in rev-vdW-DF2. Only bare C atoms and chains become graphite, so any other fragments can jam the face, and delay that by over 100 K."}], "agreement": {"margin": 25.0, "all methods but RPBE": {"on_each_member's_sign": {"agree": 10, "disagree": 0}, "on_each_pair's_order": {"agree": 29, "disagree": 4, "too_close_to_tell": 12}}, "all methods": {"on_each_member's_sign": {"agree": 10, "disagree": 0}, "on_each_pair's_order": {"agree": 29, "disagree": 4, "too_close_to_tell": 12}}, "r²SCAN+rVV10 against rev-vdW-DF2": {"on_each_member's_sign": {"agree": 9, "disagree": 0}, "on_each_pair's_order": {"agree": 27, "disagree": 3, "too_close_to_tell": 6}, "mean_difference": 83.3, "mean_absolute_difference_as_percent_of_the_mean_size": 19.4, "mean_absolute_difference_in_changes_between_members_as_percent_of_their_mean_size": 89.2}, "optB88-vdW against rev-vdW-DF2": {"on_each_member's_sign": {"agree": 10, "disagree": 0}, "on_each_pair's_order": {"agree": 32, "disagree": 1, "too_close_to_tell": 12}, "mean_difference": -5.0, "mean_absolute_difference_as_percent_of_the_mean_size": 6.5, "mean_absolute_difference_in_changes_between_members_as_percent_of_their_mean_size": 37.4}, "RPBE against rev-vdW-DF2": {"on_each_member's_sign": {"agree": 5, "disagree": 0}, "on_each_pair's_order": {"agree": 8, "disagree": 1, "too_close_to_tell": 1}, "mean_difference": 130.0, "mean_absolute_difference_as_percent_of_the_mean_size": 33.1, "mean_absolute_difference_in_changes_between_members_as_percent_of_their_mean_size": 162.1}}}, {"quantity": "the lowest temperature at which one dose of the precursor by itself leaves a C atom a nm² in broken ligands, in K", "methods_and_checks": ["Our own mean-field simulations of thermal ALD on one face of the film, every 25 °C from 50 to 650 °C, with rate constants from plane-wave DFT: rev-vdW-DF2's structures and vibrations, and each functional's single points. Doses are 10 Pa of the precursor for 2 s and 100 Pa of each co-reactant for 10 s. optB88-vdW is close kin to rev-vdW-DF2, and RPBE has no dispersion, which can give a molecule a false barrier to landing. The model has only the film's own surface and buries free carbon only where a quantity says so, so it can miss the decomposition that ends a real window. It assumes that by-products never return, so that an uphill cycle can run, that a dose of Si or B limits itself, and that just one layer of a compound film can react in a cycle, and mixes freely. It also assumes that H and a co-reactant's own species don't crowd the precursor's, though in DFT's layers they do. Many windows rest on that, so a note gives rev-vdW-DF2's value with shared crowding where it differs. Each cycle has its own list of steps, whose choice can change a carbon-bearing precursor's growth hundreds of times, and decide whether there is any. A full layer can jam, since a step's products need their whole size in it, which can give a false lack of growth. Growth can be very sensitive to those sizes: making one residue 7% smaller cut one cycle's a hundredfold, and giving fragments that differ only in H their own sizes, in place of one, moved some onsets by over 200 K, in several functionals alike. Growth counts as the film's where it's near its composition, the precursor doesn't go on depositing with its residues, and no one foreign solid stays favoured, with over one atom a nm² of its foreign elements on the face, through all the doses (in unlimited growth, the precursor's) of the last cycle, or of most of the last ones where they swing. One usually is after some dose, so a real film may be impure. Growth doesn't count as self-limited where a longer dose of the precursor, or of a co-reactant with Al or Zn, was found to raise the deposit steeply, to several layers. All four functionals put every checked deposition from a halide, a carbonyl or RuO4 too far uphill, by about half of its enthalpy's mean size, so a lack of growth, or etching, may be false even where they agree. This model missed our pass mark against published processes (70% of each outcome right, and temperatures within 50 K, better than guessing their median and 75% in order). So did an earlier version, whose cases guided its changes. It ran at its own doses, on flat faces, and is fitted to no case, but wasn't built blind to any. Growth counted, self-limited or not, at any temperature that the paper tried, unless one foreign solid stayed favoured. The figures are rev-vdW-DF2's. Its new cases are too few for a pass. Of 6 processes that grew the metal, it grew it in 3, but all of those are just old cases with one more dose. In 6 that grew an oxide or a nitride, it grew no metal, but nothing else either. For 7 precursors, its temperatures of decomposition were a mean 219 K from the published ones (42% of the absolute temperature; +162 K with its sign), or 120 K (23%; +40 K) if their carbon can become graphite, against 85 K for guessing their median. Many of the published ones are only upper bounds, and one is disputed. On the old cases, which are no test of the changes, it grew the metal in 19 of the 24 that did (RPBE in 4, and rev-vdW-DF2 in 2 if every adsorbate crowds every other), and wrongly in 3 of the 11 that didn't. It was off by 78 K (16%; +58 K) in 18 lowest reported temperatures of growth, against 47 K for guessing, and by 267 K (50%; +255 K) in 8 of decomposition, or 126 K (24%; +37 K) with graphite, against 86 K. Temperatures outside 50 to 650 °C count as those ends, and without graphite 9 of the 15 precursors didn't decompose below 650 °C. Most of the processes that grew the metal burn the ligands of Ru, Rh or Ir, and none confirms the model's growth from a chloride, or of a silicide or an aluminide. The model also missed our pass mark on published processes for Co, Cu, Ni, Pt, W and four nitrides, with no silicide or aluminide among them. They were listed beforehand, but the model was then changed after runs on closely related cycles, and a few weren't calculated. In rev-vdW-DF2 it grew the metal in 13 of 15 that did (7 if every adsorbate crowds every other, and 4 in RPBE), though two of those were only a Cu precursor's own decomposition. The count stayed at 13 until more of nitrogen's steps were added, which made it 14, but that came after these results had been seen, so the gain is no test. It grew the metal in just 2 of 12 more that had been set aside as poorer tests. It grew a conducting nitride in 2 of 10 that did, and only from 450 °C. Of 28 that gave an oxide, another nitride or nothing, it wrongly grew the conductor in 11 (4 with that crowding), and nothing in 14. With O₂ or O₃ as the only co-reactant, all 12 processes of Co, Cu, Ni and W really gave oxides, but it gave the metal in 7. It was off by a mean 122 K (23% of the absolute temperature; +89 K with its sign) in 11 lowest reported temperatures of growth, most of all on the nitrides, against 79 K for guessing their median. In 11 temperatures of decomposition, many only bounds and none on Cu or Ni, it was off by 264 K (51%; +264 K), or 135 K (26%; +84 K) with graphite, against 66 K. Those figures count as 650 °C the 2 that didn't grow below that, and the 7 that didn't decompose (1 with graphite)."], "members": [{"member": "Ni(CH2CHCH2)2", "note": "Perhaps lower in rev-vdW-DF2, r²SCAN+rVV10, optB88-vdW and RPBE. Any metal from the precursor by itself grows at this compound face's rates, though it would soon cover the face, so such growth may be false. As the precursor lands, a ligand already lets go of much of its hold on the metal, so its binding includes that, and its first barriers aren't those of the whole molecule. Whether a search finds such a form is partly chance, and can make similar precursors' binding differ by over 2 eV. The precursor's carbon has no sink in the model's main runs, so any that stays shuts the face, and limits the growth by assumption. A lack of deposition by the precursor alone, or a window's upper end, is therefore no sign that it's stable. In the other limit, if its carbon can also become graphite with no barrier, which may be too easy, the precursor alone first goes on depositing at 125 °C in rev-vdW-DF2. Only bare C atoms and chains become graphite, so any other fragments can jam the face, and delay that by over 100 K.", "rev-vdW-DF2": 323.0, "r²SCAN+rVV10": 323.0, "optB88-vdW": 323.0, "RPBE": 323.0}, {"member": "Ni(CH2CHCH2)Cp", "note": "Perhaps lower in rev-vdW-DF2, r²SCAN+rVV10, optB88-vdW and RPBE. Any metal from the precursor by itself grows at this compound face's rates, though it would soon cover the face, so such growth may be false. As the precursor lands, a ligand already lets go of much of its hold on the metal, so its binding includes that, and its first barriers aren't those of the whole molecule. Whether a search finds such a form is partly chance, and can make similar precursors' binding differ by over 2 eV. The precursor's carbon has no sink in the model's main runs, so any that stays shuts the face, and limits the growth by assumption. A lack of deposition by the precursor alone, or a window's upper end, is therefore no sign that it's stable. In the other limit, if its carbon can also become graphite with no barrier, which may be too easy, the precursor alone first goes on depositing at 475 °C in rev-vdW-DF2. Only bare C atoms and chains become graphite, so any other fragments can jam the face, and delay that by over 100 K.", "rev-vdW-DF2": 323.0, "r²SCAN+rVV10": 323.0, "optB88-vdW": 323.0, "RPBE": 323.0}, {"member": "Ni(CO)4", "note": "None up to 923 K in rev-vdW-DF2, r²SCAN+rVV10, optB88-vdW and RPBE. Any metal from the precursor by itself grows at this compound face's rates, though it would soon cover the face, so such growth may be false. The precursor's carbon has no sink in the model's main runs, so any that stays shuts the face, and limits the growth by assumption. A lack of deposition by the precursor alone, or a window's upper end, is therefore no sign that it's stable. In the other limit, if its carbon can also become graphite with no barrier, which may be too easy, the precursor alone first goes on depositing at 50 °C in rev-vdW-DF2. Only bare C atoms and chains become graphite, so any other fragments can jam the face, and delay that by over 100 K."}, {"member": "Ni(EtCp)2", "note": "None up to 923 K in RPBE. Perhaps lower in rev-vdW-DF2, r²SCAN+rVV10 and optB88-vdW. Any metal from the precursor by itself grows at this compound face's rates, though it would soon cover the face, so such growth may be false. The precursor's carbon has no sink in the model's main runs, so any that stays shuts the face, and limits the growth by assumption. A lack of deposition by the precursor alone, or a window's upper end, is therefore no sign that it's stable. In the other limit, if its carbon can also become graphite with no barrier, which may be too easy, the precursor alone first goes on depositing at 225 °C in rev-vdW-DF2. Only bare C atoms and chains become graphite, so any other fragments can jam the face, and delay that by over 100 K.", "rev-vdW-DF2": 323.0, "r²SCAN+rVV10": 323.0, "optB88-vdW": 323.0}, {"member": "Ni(Me-amd)2", "note": "Perhaps lower in rev-vdW-DF2, r²SCAN+rVV10, optB88-vdW and RPBE. Any metal from the precursor by itself grows at this compound face's rates, though it would soon cover the face, so such growth may be false. As the precursor lands, a ligand already lets go of much of its hold on the metal, so its binding includes that, and its first barriers aren't those of the whole molecule. Whether a search finds such a form is partly chance, and can make similar precursors' binding differ by over 2 eV. The precursor's carbon has no sink in the model's main runs, so any that stays shuts the face, and limits the growth by assumption. A lack of deposition by the precursor alone, or a window's upper end, is therefore no sign that it's stable. In the other limit, if its carbon can also become graphite with no barrier, which may be too easy, the precursor alone first goes on depositing at 50 °C in rev-vdW-DF2. Only bare C atoms and chains become graphite, so any other fragments can jam the face, and delay that by over 100 K.", "rev-vdW-DF2": 323.0, "r²SCAN+rVV10": 323.0, "optB88-vdW": 323.0, "RPBE": 323.0}, {"member": "Ni(dmap)2", "note": "None up to 923 K in RPBE. Perhaps lower in rev-vdW-DF2, r²SCAN+rVV10 and optB88-vdW. With shared crowding, 373 K. Any metal from the precursor by itself grows at this compound face's rates, though it would soon cover the face, so such growth may be false. The precursor's carbon has no sink in the model's main runs, so any that stays shuts the face, and limits the growth by assumption. A lack of deposition by the precursor alone, or a window's upper end, is therefore no sign that it's stable. In the other limit, if its carbon can also become graphite with no barrier, which may be too easy, the precursor alone first goes on depositing at 425 °C in rev-vdW-DF2. Only bare C atoms and chains become graphite, so any other fragments can jam the face, and delay that by over 100 K.", "rev-vdW-DF2": 323.0, "r²SCAN+rVV10": 323.0, "optB88-vdW": 323.0}, {"member": "Ni(iPr-amd)2", "note": "None up to 923 K in RPBE. Perhaps lower in rev-vdW-DF2, r²SCAN+rVV10 and optB88-vdW. Any metal from the precursor by itself grows at this compound face's rates, though it would soon cover the face, so such growth may be false. The precursor's carbon has no sink in the model's main runs, so any that stays shuts the face, and limits the growth by assumption. A lack of deposition by the precursor alone, or a window's upper end, is therefore no sign that it's stable. In the other limit, if its carbon can also become graphite with no barrier, which may be too easy, the precursor alone first goes on depositing at 200 °C in rev-vdW-DF2. Only bare C atoms and chains become graphite, so any other fragments can jam the face, and delay that by over 100 K.", "rev-vdW-DF2": 323.0, "r²SCAN+rVV10": 323.0, "optB88-vdW": 323.0}, {"member": "Ni(iPr-dad)2", "note": "None up to 923 K in RPBE. Perhaps lower in rev-vdW-DF2. Any metal from the precursor by itself grows at this compound face's rates, though it would soon cover the face, so such growth may be false. At 250 to 275 °C in optB88-vdW the deposit rises in step with the precursor's dose, though the precursor alone deposits almost nothing. That run has only the shared steps, and may crowd the precursor's own O, N or Si differently, so either result may be false. The precursor's carbon has no sink in the model's main runs, so any that stays shuts the face, and limits the growth by assumption. A lack of deposition by the precursor alone, or a window's upper end, is therefore no sign that it's stable. In the other limit, if its carbon can also become graphite with no barrier, which may be too easy, the precursor alone first goes on depositing at 225 °C in rev-vdW-DF2. Only bare C atoms and chains become graphite, so any other fragments can jam the face, and delay that by over 100 K.", "rev-vdW-DF2": 323.0, "r²SCAN+rVV10": 348.0, "optB88-vdW": 348.0}, {"member": "Ni(tmeda)Cl2", "note": "None up to 923 K in RPBE. With shared crowding, 698 K. Any metal from the precursor by itself grows at this compound face's rates, though it would soon cover the face, so such growth may be false. The precursor's carbon has no sink in the model's main runs, so any that stays shuts the face, and limits the growth by assumption. A lack of deposition by the precursor alone, or a window's upper end, is therefore no sign that it's stable. In the other limit, if its carbon can also become graphite with no barrier, which may be too easy, the precursor alone first goes on depositing at 350 °C in rev-vdW-DF2. Only bare C atoms and chains become graphite, so any other fragments can jam the face, and delay that by over 100 K. NiCl2 leaves as fast as its vapour pressure in the model allows at 350 to 375 °C in r²SCAN+rVV10. That rate is an upper bound, and the pressure can be several powers of ten off, so any etching, onset or end of growth there is unsure. Each functional takes free Ni(tmeda)Cl2 at its own lowest spin, with 0 unpaired electrons in rev-vdW-DF2, but 2 in r²SCAN+rVV10 and 2 in RPBE. On the face they all began from rev-vdW-DF2's spin, so one that favours another may bind it too weakly, by up to several tenths of an eV.", "rev-vdW-DF2": 598.0, "r²SCAN+rVV10": 598.0, "optB88-vdW": 648.0}, {"member": "NiCp(NO)", "note": "With shared crowding, 473 K. As the precursor lands, a ligand already lets go of much of its hold on the metal, so its binding includes that, and its first barriers aren't those of the whole molecule. Whether a search finds such a form is partly chance, and can make similar precursors' binding differ by over 2 eV. The precursor's carbon has no sink in the model's main runs, so any that stays shuts the face, and limits the growth by assumption. A lack of deposition by the precursor alone, or a window's upper end, is therefore no sign that it's stable. In the other limit, if its carbon can also become graphite with no barrier, which may be too easy, the precursor alone first goes on depositing at 475 °C in rev-vdW-DF2. Only bare C atoms and chains become graphite, so any other fragments can jam the face, and delay that by over 100 K.", "rev-vdW-DF2": 398.0, "r²SCAN+rVV10": 423.0, "optB88-vdW": 373.0, "RPBE": 373.0}, {"member": "NiCp2", "note": "None up to 923 K in RPBE. Perhaps lower in rev-vdW-DF2, r²SCAN+rVV10 and optB88-vdW. With shared crowding, 373 K. The precursor's carbon has no sink in the model's main runs, so any that stays shuts the face, and limits the growth by assumption. A lack of deposition by the precursor alone, or a window's upper end, is therefore no sign that it's stable. In the other limit, if its carbon can also become graphite with no barrier, which may be too easy, the precursor alone first goes on depositing at 450 °C in rev-vdW-DF2. Only bare C atoms and chains become graphite, so any other fragments can jam the face, and delay that by over 100 K.", "rev-vdW-DF2": 323.0, "r²SCAN+rVV10": 323.0, "optB88-vdW": 323.0}], "agreement": {"margin": 25.0, "all methods but RPBE": {"on_each_member's_sign": {"agree": 10, "disagree": 0}, "on_each_pair's_order": {"agree": 16, "disagree": 0, "too_close_to_tell": 29}}, "all methods": {"on_each_member's_sign": {"agree": 10, "disagree": 0}, "on_each_pair's_order": {"agree": 16, "disagree": 0, "too_close_to_tell": 29}}, "r²SCAN+rVV10 against rev-vdW-DF2": {"on_each_member's_sign": {"agree": 10, "disagree": 0}, "on_each_pair's_order": {"agree": 17, "disagree": 0, "too_close_to_tell": 28}, "mean_difference": 5.0, "mean_absolute_difference_as_percent_of_the_mean_size": 1.4, "mean_absolute_difference_in_changes_between_members_as_percent_of_their_mean_size": 13.3}, "optB88-vdW against rev-vdW-DF2": {"on_each_member's_sign": {"agree": 10, "disagree": 0}, "on_each_pair's_order": {"agree": 16, "disagree": 0, "too_close_to_tell": 29}, "mean_difference": 5.0, "mean_absolute_difference_as_percent_of_the_mean_size": 2.8, "mean_absolute_difference_in_changes_between_members_as_percent_of_their_mean_size": 28.3}, "RPBE against rev-vdW-DF2": {"on_each_member's_sign": {"agree": 4, "disagree": 0}, "on_each_pair's_order": {"agree": 3, "disagree": 0, "too_close_to_tell": 3}, "mean_difference": -6.25, "mean_absolute_difference_as_percent_of_the_mean_size": 1.8, "mean_absolute_difference_in_changes_between_members_as_percent_of_their_mean_size": 33.3}}}, {"quantity": "the lowest temperature at which the precursor by itself goes on depositing if its carbon can also become graphite with no barrier, in K", "methods_and_checks": ["Our own mean-field simulations of thermal ALD on one face of the film, every 25 °C from 50 to 650 °C, with rate constants from plane-wave DFT: rev-vdW-DF2's structures and vibrations, and each functional's single points. Doses are 10 Pa of the precursor for 2 s and 100 Pa of each co-reactant for 10 s. optB88-vdW is close kin to rev-vdW-DF2, and RPBE has no dispersion, which can give a molecule a false barrier to landing. The model has only the film's own surface and buries free carbon only where a quantity says so, so it can miss the decomposition that ends a real window. It assumes that by-products never return, so that an uphill cycle can run, that a dose of Si or B limits itself, and that just one layer of a compound film can react in a cycle, and mixes freely. It also assumes that H and a co-reactant's own species don't crowd the precursor's, though in DFT's layers they do. Many windows rest on that, so a note gives rev-vdW-DF2's value with shared crowding where it differs. Each cycle has its own list of steps, whose choice can change a carbon-bearing precursor's growth hundreds of times, and decide whether there is any. A full layer can jam, since a step's products need their whole size in it, which can give a false lack of growth. Growth can be very sensitive to those sizes: making one residue 7% smaller cut one cycle's a hundredfold, and giving fragments that differ only in H their own sizes, in place of one, moved some onsets by over 200 K, in several functionals alike. Growth counts as the film's where it's near its composition, the precursor doesn't go on depositing with its residues, and no one foreign solid stays favoured, with over one atom a nm² of its foreign elements on the face, through all the doses (in unlimited growth, the precursor's) of the last cycle, or of most of the last ones where they swing. One usually is after some dose, so a real film may be impure. Growth doesn't count as self-limited where a longer dose of the precursor, or of a co-reactant with Al or Zn, was found to raise the deposit steeply, to several layers. All four functionals put every checked deposition from a halide, a carbonyl or RuO4 too far uphill, by about half of its enthalpy's mean size, so a lack of growth, or etching, may be false even where they agree. This model missed our pass mark against published processes (70% of each outcome right, and temperatures within 50 K, better than guessing their median and 75% in order). So did an earlier version, whose cases guided its changes. It ran at its own doses, on flat faces, and is fitted to no case, but wasn't built blind to any. Growth counted, self-limited or not, at any temperature that the paper tried, unless one foreign solid stayed favoured. The figures are rev-vdW-DF2's. Its new cases are too few for a pass. Of 6 processes that grew the metal, it grew it in 3, but all of those are just old cases with one more dose. In 6 that grew an oxide or a nitride, it grew no metal, but nothing else either. For 7 precursors, its temperatures of decomposition were a mean 219 K from the published ones (42% of the absolute temperature; +162 K with its sign), or 120 K (23%; +40 K) if their carbon can become graphite, against 85 K for guessing their median. Many of the published ones are only upper bounds, and one is disputed. On the old cases, which are no test of the changes, it grew the metal in 19 of the 24 that did (RPBE in 4, and rev-vdW-DF2 in 2 if every adsorbate crowds every other), and wrongly in 3 of the 11 that didn't. It was off by 78 K (16%; +58 K) in 18 lowest reported temperatures of growth, against 47 K for guessing, and by 267 K (50%; +255 K) in 8 of decomposition, or 126 K (24%; +37 K) with graphite, against 86 K. Temperatures outside 50 to 650 °C count as those ends, and without graphite 9 of the 15 precursors didn't decompose below 650 °C. Most of the processes that grew the metal burn the ligands of Ru, Rh or Ir, and none confirms the model's growth from a chloride, or of a silicide or an aluminide. The model also missed our pass mark on published processes for Co, Cu, Ni, Pt, W and four nitrides, with no silicide or aluminide among them. They were listed beforehand, but the model was then changed after runs on closely related cycles, and a few weren't calculated. In rev-vdW-DF2 it grew the metal in 13 of 15 that did (7 if every adsorbate crowds every other, and 4 in RPBE), though two of those were only a Cu precursor's own decomposition. The count stayed at 13 until more of nitrogen's steps were added, which made it 14, but that came after these results had been seen, so the gain is no test. It grew the metal in just 2 of 12 more that had been set aside as poorer tests. It grew a conducting nitride in 2 of 10 that did, and only from 450 °C. Of 28 that gave an oxide, another nitride or nothing, it wrongly grew the conductor in 11 (4 with that crowding), and nothing in 14. With O₂ or O₃ as the only co-reactant, all 12 processes of Co, Cu, Ni and W really gave oxides, but it gave the metal in 7. It was off by a mean 122 K (23% of the absolute temperature; +89 K with its sign) in 11 lowest reported temperatures of growth, most of all on the nitrides, against 79 K for guessing their median. In 11 temperatures of decomposition, many only bounds and none on Cu or Ni, it was off by 264 K (51%; +264 K), or 135 K (26%; +84 K) with graphite, against 66 K. Those figures count as 650 °C the 2 that didn't grow below that, and the 7 that didn't decompose (1 with graphite)."], "members": [{"member": "Ni(CH2CHCH2)2", "note": "With shared crowding, 323 K. Any metal from the precursor by itself grows at this compound face's rates, though it would soon cover the face, so such growth may be false. As the precursor lands, a ligand already lets go of much of its hold on the metal, so its binding includes that, and its first barriers aren't those of the whole molecule. Whether a search finds such a form is partly chance, and can make similar precursors' binding differ by over 2 eV. The precursor's carbon has no sink in the model's main runs, so any that stays shuts the face, and limits the growth by assumption. A lack of deposition by the precursor alone, or a window's upper end, is therefore no sign that it's stable. In the other limit, if its carbon can also become graphite with no barrier, which may be too easy, the precursor alone first goes on depositing at 125 °C in rev-vdW-DF2. Only bare C atoms and chains become graphite, so any other fragments can jam the face, and delay that by over 100 K.", "rev-vdW-DF2": 398.0, "r²SCAN+rVV10": 423.0, "optB88-vdW": 398.0, "RPBE": 373.0}, {"member": "Ni(CH2CHCH2)Cp", "note": "With shared crowding, 673 K. Any metal from the precursor by itself grows at this compound face's rates, though it would soon cover the face, so such growth may be false. As the precursor lands, a ligand already lets go of much of its hold on the metal, so its binding includes that, and its first barriers aren't those of the whole molecule. Whether a search finds such a form is partly chance, and can make similar precursors' binding differ by over 2 eV. The precursor's carbon has no sink in the model's main runs, so any that stays shuts the face, and limits the growth by assumption. A lack of deposition by the precursor alone, or a window's upper end, is therefore no sign that it's stable. In the other limit, if its carbon can also become graphite with no barrier, which may be too easy, the precursor alone first goes on depositing at 475 °C in rev-vdW-DF2. Only bare C atoms and chains become graphite, so any other fragments can jam the face, and delay that by over 100 K.", "rev-vdW-DF2": 748.0, "r²SCAN+rVV10": 773.0, "optB88-vdW": 748.0, "RPBE": 748.0}, {"member": "Ni(CO)4", "note": "Perhaps lower in rev-vdW-DF2, r²SCAN+rVV10, optB88-vdW and RPBE. Any metal from the precursor by itself grows at this compound face's rates, though it would soon cover the face, so such growth may be false. The precursor's carbon has no sink in the model's main runs, so any that stays shuts the face, and limits the growth by assumption. A lack of deposition by the precursor alone, or a window's upper end, is therefore no sign that it's stable. In the other limit, if its carbon can also become graphite with no barrier, which may be too easy, the precursor alone first goes on depositing at 50 °C in rev-vdW-DF2. Only bare C atoms and chains become graphite, so any other fragments can jam the face, and delay that by over 100 K.", "rev-vdW-DF2": 323.0, "r²SCAN+rVV10": 323.0, "optB88-vdW": 323.0, "RPBE": 323.0}, {"member": "Ni(EtCp)2", "note": "No temperature can be given in RPBE. Any metal from the precursor by itself grows at this compound face's rates, though it would soon cover the face, so such growth may be false. The precursor's carbon has no sink in the model's main runs, so any that stays shuts the face, and limits the growth by assumption. A lack of deposition by the precursor alone, or a window's upper end, is therefore no sign that it's stable. In the other limit, if its carbon can also become graphite with no barrier, which may be too easy, the precursor alone first goes on depositing at 225 °C in rev-vdW-DF2. Only bare C atoms and chains become graphite, so any other fragments can jam the face, and delay that by over 100 K.", "rev-vdW-DF2": 498.0, "r²SCAN+rVV10": 748.0, "optB88-vdW": 498.0}, {"member": "Ni(Me-amd)2", "note": "Perhaps lower in rev-vdW-DF2, r²SCAN+rVV10, optB88-vdW and RPBE. Any metal from the precursor by itself grows at this compound face's rates, though it would soon cover the face, so such growth may be false. As the precursor lands, a ligand already lets go of much of its hold on the metal, so its binding includes that, and its first barriers aren't those of the whole molecule. Whether a search finds such a form is partly chance, and can make similar precursors' binding differ by over 2 eV. The precursor's carbon has no sink in the model's main runs, so any that stays shuts the face, and limits the growth by assumption. A lack of deposition by the precursor alone, or a window's upper end, is therefore no sign that it's stable. In the other limit, if its carbon can also become graphite with no barrier, which may be too easy, the precursor alone first goes on depositing at 50 °C in rev-vdW-DF2. Only bare C atoms and chains become graphite, so any other fragments can jam the face, and delay that by over 100 K.", "rev-vdW-DF2": 323.0, "r²SCAN+rVV10": 323.0, "optB88-vdW": 323.0, "RPBE": 323.0}, {"member": "Ni(dmap)2", "note": "With shared crowding, 323 K. Any metal from the precursor by itself grows at this compound face's rates, though it would soon cover the face, so such growth may be false. The precursor's carbon has no sink in the model's main runs, so any that stays shuts the face, and limits the growth by assumption. A lack of deposition by the precursor alone, or a window's upper end, is therefore no sign that it's stable. In the other limit, if its carbon can also become graphite with no barrier, which may be too easy, the precursor alone first goes on depositing at 425 °C in rev-vdW-DF2. Only bare C atoms and chains become graphite, so any other fragments can jam the face, and delay that by over 100 K.", "rev-vdW-DF2": 698.0, "r²SCAN+rVV10": 748.0, "optB88-vdW": 698.0, "RPBE": 923.0}, {"member": "Ni(iPr-amd)2", "note": "No temperature can be given in RPBE. Perhaps lower in optB88-vdW. With shared crowding, 323 K. Any metal from the precursor by itself grows at this compound face's rates, though it would soon cover the face, so such growth may be false. The precursor's carbon has no sink in the model's main runs, so any that stays shuts the face, and limits the growth by assumption. A lack of deposition by the precursor alone, or a window's upper end, is therefore no sign that it's stable. In the other limit, if its carbon can also become graphite with no barrier, which may be too easy, the precursor alone first goes on depositing at 200 °C in rev-vdW-DF2. Only bare C atoms and chains become graphite, so any other fragments can jam the face, and delay that by over 100 K.", "rev-vdW-DF2": 473.0, "r²SCAN+rVV10": 548.0, "optB88-vdW": 323.0}, {"member": "Ni(iPr-dad)2", "note": "No temperature can be given in RPBE. Any metal from the precursor by itself grows at this compound face's rates, though it would soon cover the face, so such growth may be false. At 250 to 275 °C in optB88-vdW the deposit rises in step with the precursor's dose, though the precursor alone deposits almost nothing. That run has only the shared steps, and may crowd the precursor's own O, N or Si differently, so either result may be false. The precursor's carbon has no sink in the model's main runs, so any that stays shuts the face, and limits the growth by assumption. A lack of deposition by the precursor alone, or a window's upper end, is therefore no sign that it's stable. In the other limit, if its carbon can also become graphite with no barrier, which may be too easy, the precursor alone first goes on depositing at 225 °C in rev-vdW-DF2. Only bare C atoms and chains become graphite, so any other fragments can jam the face, and delay that by over 100 K.", "rev-vdW-DF2": 498.0, "r²SCAN+rVV10": 523.0, "optB88-vdW": 473.0}, {"member": "Ni(tmeda)Cl2", "note": "With shared crowding, 673 K. Any metal from the precursor by itself grows at this compound face's rates, though it would soon cover the face, so such growth may be false. The precursor's carbon has no sink in the model's main runs, so any that stays shuts the face, and limits the growth by assumption. A lack of deposition by the precursor alone, or a window's upper end, is therefore no sign that it's stable. In the other limit, if its carbon can also become graphite with no barrier, which may be too easy, the precursor alone first goes on depositing at 350 °C in rev-vdW-DF2. Only bare C atoms and chains become graphite, so any other fragments can jam the face, and delay that by over 100 K. NiCl2 leaves as fast as its vapour pressure in the model allows at 350 to 375 °C in r²SCAN+rVV10. That rate is an upper bound, and the pressure can be several powers of ten off, so any etching, onset or end of growth there is unsure. Each functional takes free Ni(tmeda)Cl2 at its own lowest spin, with 0 unpaired electrons in rev-vdW-DF2, but 2 in r²SCAN+rVV10 and 2 in RPBE. On the face they all began from rev-vdW-DF2's spin, so one that favours another may bind it too weakly, by up to several tenths of an eV.", "rev-vdW-DF2": 623.0, "r²SCAN+rVV10": 723.0, "optB88-vdW": 673.0, "RPBE": 848.0}, {"member": "NiCp(NO)", "note": "With shared crowding, 723 K. As the precursor lands, a ligand already lets go of much of its hold on the metal, so its binding includes that, and its first barriers aren't those of the whole molecule. Whether a search finds such a form is partly chance, and can make similar precursors' binding differ by over 2 eV. The precursor's carbon has no sink in the model's main runs, so any that stays shuts the face, and limits the growth by assumption. A lack of deposition by the precursor alone, or a window's upper end, is therefore no sign that it's stable. In the other limit, if its carbon can also become graphite with no barrier, which may be too easy, the precursor alone first goes on depositing at 475 °C in rev-vdW-DF2. Only bare C atoms and chains become graphite, so any other fragments can jam the face, and delay that by over 100 K.", "rev-vdW-DF2": 748.0, "r²SCAN+rVV10": 748.0, "optB88-vdW": 748.0, "RPBE": 698.0}, {"member": "NiCp2", "note": "No temperature can be given in RPBE. With shared crowding, 748 K. The precursor's carbon has no sink in the model's main runs, so any that stays shuts the face, and limits the growth by assumption. A lack of deposition by the precursor alone, or a window's upper end, is therefore no sign that it's stable. In the other limit, if its carbon can also become graphite with no barrier, which may be too easy, the precursor alone first goes on depositing at 450 °C in rev-vdW-DF2. Only bare C atoms and chains become graphite, so any other fragments can jam the face, and delay that by over 100 K.", "rev-vdW-DF2": 723.0, "r²SCAN+rVV10": 748.0, "optB88-vdW": 723.0}], "agreement": {"margin": 25.0, "all methods but RPBE": {"on_each_member's_sign": {"agree": 11, "disagree": 0}, "on_each_pair's_order": {"agree": 34, "disagree": 1, "too_close_to_tell": 20}}, "all methods": {"on_each_member's_sign": {"agree": 11, "disagree": 0}, "on_each_pair's_order": {"agree": 33, "disagree": 5, "too_close_to_tell": 17}}, "r²SCAN+rVV10 against rev-vdW-DF2": {"on_each_member's_sign": {"agree": 11, "disagree": 0}, "on_each_pair's_order": {"agree": 37, "disagree": 0, "too_close_to_tell": 18}, "mean_difference": 52.3, "mean_absolute_difference_as_percent_of_the_mean_size": 9.5, "mean_absolute_difference_in_changes_between_members_as_percent_of_their_mean_size": 35.8}, "optB88-vdW against rev-vdW-DF2": {"on_each_member's_sign": {"agree": 11, "disagree": 0}, "on_each_pair's_order": {"agree": 43, "disagree": 1, "too_close_to_tell": 11}, "mean_difference": -11.4, "mean_absolute_difference_as_percent_of_the_mean_size": 3.7, "mean_absolute_difference_in_changes_between_members_as_percent_of_their_mean_size": 20.5}, "RPBE against rev-vdW-DF2": {"on_each_member's_sign": {"agree": 7, "disagree": 0}, "on_each_pair's_order": {"agree": 15, "disagree": 4, "too_close_to_tell": 2}, "mean_difference": 53.6, "mean_absolute_difference_as_percent_of_the_mean_size": 13.6, "mean_absolute_difference_in_changes_between_members_as_percent_of_their_mean_size": 54.6}}}, {"quantity": "the width of the film's window of self-limited growth up to 400 °C, in K (25 for each temperature in it)", "methods_and_checks": ["Our own mean-field simulations of thermal ALD on one face of the film, every 25 °C from 50 to 650 °C, with rate constants from plane-wave DFT: rev-vdW-DF2's structures and vibrations, and each functional's single points. Doses are 10 Pa of the precursor for 2 s and 100 Pa of each co-reactant for 10 s. optB88-vdW is close kin to rev-vdW-DF2, and RPBE has no dispersion, which can give a molecule a false barrier to landing. The model has only the film's own surface and buries free carbon only where a quantity says so, so it can miss the decomposition that ends a real window. It assumes that by-products never return, so that an uphill cycle can run, that a dose of Si or B limits itself, and that just one layer of a compound film can react in a cycle, and mixes freely. It also assumes that H and a co-reactant's own species don't crowd the precursor's, though in DFT's layers they do. Many windows rest on that, so a note gives rev-vdW-DF2's value with shared crowding where it differs. Each cycle has its own list of steps, whose choice can change a carbon-bearing precursor's growth hundreds of times, and decide whether there is any. A full layer can jam, since a step's products need their whole size in it, which can give a false lack of growth. Growth can be very sensitive to those sizes: making one residue 7% smaller cut one cycle's a hundredfold, and giving fragments that differ only in H their own sizes, in place of one, moved some onsets by over 200 K, in several functionals alike. Growth counts as the film's where it's near its composition, the precursor doesn't go on depositing with its residues, and no one foreign solid stays favoured, with over one atom a nm² of its foreign elements on the face, through all the doses (in unlimited growth, the precursor's) of the last cycle, or of most of the last ones where they swing. One usually is after some dose, so a real film may be impure. Growth doesn't count as self-limited where a longer dose of the precursor, or of a co-reactant with Al or Zn, was found to raise the deposit steeply, to several layers. All four functionals put every checked deposition from a halide, a carbonyl or RuO4 too far uphill, by about half of its enthalpy's mean size, so a lack of growth, or etching, may be false even where they agree. This model missed our pass mark against published processes (70% of each outcome right, and temperatures within 50 K, better than guessing their median and 75% in order). So did an earlier version, whose cases guided its changes. It ran at its own doses, on flat faces, and is fitted to no case, but wasn't built blind to any. Growth counted, self-limited or not, at any temperature that the paper tried, unless one foreign solid stayed favoured. The figures are rev-vdW-DF2's. Its new cases are too few for a pass. Of 6 processes that grew the metal, it grew it in 3, but all of those are just old cases with one more dose. In 6 that grew an oxide or a nitride, it grew no metal, but nothing else either. For 7 precursors, its temperatures of decomposition were a mean 219 K from the published ones (42% of the absolute temperature; +162 K with its sign), or 120 K (23%; +40 K) if their carbon can become graphite, against 85 K for guessing their median. Many of the published ones are only upper bounds, and one is disputed. On the old cases, which are no test of the changes, it grew the metal in 19 of the 24 that did (RPBE in 4, and rev-vdW-DF2 in 2 if every adsorbate crowds every other), and wrongly in 3 of the 11 that didn't. It was off by 78 K (16%; +58 K) in 18 lowest reported temperatures of growth, against 47 K for guessing, and by 267 K (50%; +255 K) in 8 of decomposition, or 126 K (24%; +37 K) with graphite, against 86 K. Temperatures outside 50 to 650 °C count as those ends, and without graphite 9 of the 15 precursors didn't decompose below 650 °C. Most of the processes that grew the metal burn the ligands of Ru, Rh or Ir, and none confirms the model's growth from a chloride, or of a silicide or an aluminide. The model also missed our pass mark on published processes for Co, Cu, Ni, Pt, W and four nitrides, with no silicide or aluminide among them. They were listed beforehand, but the model was then changed after runs on closely related cycles, and a few weren't calculated. In rev-vdW-DF2 it grew the metal in 13 of 15 that did (7 if every adsorbate crowds every other, and 4 in RPBE), though two of those were only a Cu precursor's own decomposition. The count stayed at 13 until more of nitrogen's steps were added, which made it 14, but that came after these results had been seen, so the gain is no test. It grew the metal in just 2 of 12 more that had been set aside as poorer tests. It grew a conducting nitride in 2 of 10 that did, and only from 450 °C. Of 28 that gave an oxide, another nitride or nothing, it wrongly grew the conductor in 11 (4 with that crowding), and nothing in 14. With O₂ or O₃ as the only co-reactant, all 12 processes of Co, Cu, Ni and W really gave oxides, but it gave the metal in 7. It was off by a mean 122 K (23% of the absolute temperature; +89 K with its sign) in 11 lowest reported temperatures of growth, most of all on the nitrides, against 79 K for guessing their median. In 11 temperatures of decomposition, many only bounds and none on Cu or Ni, it was off by 264 K (51%; +264 K), or 135 K (26%; +84 K) with graphite, against 66 K. Those figures count as 650 °C the 2 that didn't grow below that, and the 7 that didn't decompose (1 with graphite)."], "members": [{"member": "Ni(CH2CHCH2)2", "note": "Any metal from the precursor by itself grows at this compound face's rates, though it would soon cover the face, so such growth may be false. As the precursor lands, a ligand already lets go of much of its hold on the metal, so its binding includes that, and its first barriers aren't those of the whole molecule. Whether a search finds such a form is partly chance, and can make similar precursors' binding differ by over 2 eV. The precursor's carbon has no sink in the model's main runs, so any that stays shuts the face, and limits the growth by assumption. A lack of deposition by the precursor alone, or a window's upper end, is therefore no sign that it's stable. In the other limit, if its carbon can also become graphite with no barrier, which may be too easy, the precursor alone first goes on depositing at 125 °C in rev-vdW-DF2. Only bare C atoms and chains become graphite, so any other fragments can jam the face, and delay that by over 100 K. Growth counts as self-limited at 150 °C in optB88-vdW, though it's unlimited at a lower temperature. Only thresholds tell the two apart, so it may still rise in step with the dose. In rev-vdW-DF2 at 175 to 300 °C a dose converts or removes nearly all of the main solid in the one layer within reach, so with a deeper reach it might go on. Near or below the simulated amounts of Si*, DFT's layers rebuild the face or react, so their saturation is unsure, and a real face may go on reacting.", "rev-vdW-DF2": 0.0, "r²SCAN+rVV10": 0.0, "optB88-vdW": 0.0, "RPBE": 0.0}, {"member": "Ni(CH2CHCH2)Cp", "note": "Any metal from the precursor by itself grows at this compound face's rates, though it would soon cover the face, so such growth may be false. As the precursor lands, a ligand already lets go of much of its hold on the metal, so its binding includes that, and its first barriers aren't those of the whole molecule. Whether a search finds such a form is partly chance, and can make similar precursors' binding differ by over 2 eV. The precursor's carbon has no sink in the model's main runs, so any that stays shuts the face, and limits the growth by assumption. A lack of deposition by the precursor alone, or a window's upper end, is therefore no sign that it's stable. In the other limit, if its carbon can also become graphite with no barrier, which may be too easy, the precursor alone first goes on depositing at 475 °C in rev-vdW-DF2. Only bare C atoms and chains become graphite, so any other fragments can jam the face, and delay that by over 100 K. Near or below the simulated amounts of Si*, DFT's layers rebuild the face or react, so their saturation is unsure, and a real face may go on reacting.", "rev-vdW-DF2": 0.0, "r²SCAN+rVV10": 0.0, "optB88-vdW": 0.0, "RPBE": 0.0}, {"member": "Ni(CO)4", "note": "Any metal from the precursor by itself grows at this compound face's rates, though it would soon cover the face, so such growth may be false. The precursor's carbon has no sink in the model's main runs, so any that stays shuts the face, and limits the growth by assumption. A lack of deposition by the precursor alone, or a window's upper end, is therefore no sign that it's stable. In the other limit, if its carbon can also become graphite with no barrier, which may be too easy, the precursor alone first goes on depositing at 50 °C in rev-vdW-DF2. Only bare C atoms and chains become graphite, so any other fragments can jam the face, and delay that by over 100 K. Near or below the simulated amounts of Si*, DFT's layers rebuild the face or react, so their saturation is unsure, and a real face may go on reacting.", "rev-vdW-DF2": 0.0, "r²SCAN+rVV10": 0.0, "optB88-vdW": 0.0, "RPBE": 0.0}, {"member": "Ni(EtCp)2", "note": "Any metal from the precursor by itself grows at this compound face's rates, though it would soon cover the face, so such growth may be false. The precursor's carbon has no sink in the model's main runs, so any that stays shuts the face, and limits the growth by assumption. A lack of deposition by the precursor alone, or a window's upper end, is therefore no sign that it's stable. In the other limit, if its carbon can also become graphite with no barrier, which may be too easy, the precursor alone first goes on depositing at 225 °C in rev-vdW-DF2. Only bare C atoms and chains become graphite, so any other fragments can jam the face, and delay that by over 100 K. Near or below the simulated amounts of Si*, DFT's layers rebuild the face or react, so their saturation is unsure, and a real face may go on reacting.", "rev-vdW-DF2": 0.0, "r²SCAN+rVV10": 0.0, "optB88-vdW": 0.0, "RPBE": 0.0}, {"member": "Ni(Me-amd)2", "note": "Any metal from the precursor by itself grows at this compound face's rates, though it would soon cover the face, so such growth may be false. As the precursor lands, a ligand already lets go of much of its hold on the metal, so its binding includes that, and its first barriers aren't those of the whole molecule. Whether a search finds such a form is partly chance, and can make similar precursors' binding differ by over 2 eV. The precursor's carbon has no sink in the model's main runs, so any that stays shuts the face, and limits the growth by assumption. A lack of deposition by the precursor alone, or a window's upper end, is therefore no sign that it's stable. In the other limit, if its carbon can also become graphite with no barrier, which may be too easy, the precursor alone first goes on depositing at 50 °C in rev-vdW-DF2. Only bare C atoms and chains become graphite, so any other fragments can jam the face, and delay that by over 100 K. At 125 °C in rev-vdW-DF2 the cycles don't settle, but swing, and their mean is given. Such swings need the model's uniform layer, and may not be real. In rev-vdW-DF2 at 125 to 150 °C a dose converts or removes nearly all of the main solid in the one layer within reach, so with a deeper reach it might go on. Near or below the simulated amounts of Si*, DFT's layers rebuild the face or react, so their saturation is unsure, and a real face may go on reacting.", "rev-vdW-DF2": 0.0, "r²SCAN+rVV10": 0.0, "optB88-vdW": 0.0, "RPBE": 0.0}, {"member": "Ni(PF3)4", "note": "Any metal from the precursor by itself grows at this compound face's rates, though it would soon cover the face, so such growth may be false. Growth counts as self-limited at 125 °C in optB88-vdW, though it's unlimited at a lower temperature. Only thresholds tell the two apart, so it may still rise in step with the dose. Near or below the simulated amounts of Si*, DFT's layers rebuild the face or react, so their saturation is unsure, and a real face may go on reacting.", "rev-vdW-DF2": 0.0, "r²SCAN+rVV10": 0.0, "optB88-vdW": 0.0, "RPBE": 0.0}, {"member": "Ni(dmap)2", "note": "Any metal from the precursor by itself grows at this compound face's rates, though it would soon cover the face, so such growth may be false. The precursor's carbon has no sink in the model's main runs, so any that stays shuts the face, and limits the growth by assumption. A lack of deposition by the precursor alone, or a window's upper end, is therefore no sign that it's stable. In the other limit, if its carbon can also become graphite with no barrier, which may be too easy, the precursor alone first goes on depositing at 425 °C in rev-vdW-DF2. Only bare C atoms and chains become graphite, so any other fragments can jam the face, and delay that by over 100 K. Near or below the simulated amounts of Si*, DFT's layers rebuild the face or react, so their saturation is unsure, and a real face may go on reacting.", "rev-vdW-DF2": 0.0, "r²SCAN+rVV10": 0.0, "optB88-vdW": 0.0, "RPBE": 0.0}, {"member": "Ni(iPr-amd)2", "note": "Any metal from the precursor by itself grows at this compound face's rates, though it would soon cover the face, so such growth may be false. The precursor's carbon has no sink in the model's main runs, so any that stays shuts the face, and limits the growth by assumption. A lack of deposition by the precursor alone, or a window's upper end, is therefore no sign that it's stable. In the other limit, if its carbon can also become graphite with no barrier, which may be too easy, the precursor alone first goes on depositing at 200 °C in rev-vdW-DF2. Only bare C atoms and chains become graphite, so any other fragments can jam the face, and delay that by over 100 K. In rev-vdW-DF2 at 275 to 300 °C a dose converts or removes nearly all of the main solid in the one layer within reach, so with a deeper reach it might go on. Near or below the simulated amounts of Si*, DFT's layers rebuild the face or react, so their saturation is unsure, and a real face may go on reacting.", "rev-vdW-DF2": 0.0, "r²SCAN+rVV10": 0.0, "optB88-vdW": 0.0, "RPBE": 0.0}, {"member": "Ni(iPr-dad)2", "note": "Any metal from the precursor by itself grows at this compound face's rates, though it would soon cover the face, so such growth may be false. At 250 to 275 °C in optB88-vdW the deposit rises in step with the precursor's dose, though the precursor alone deposits almost nothing. That run has only the shared steps, and may crowd the precursor's own O, N or Si differently, so either result may be false. The precursor's carbon has no sink in the model's main runs, so any that stays shuts the face, and limits the growth by assumption. A lack of deposition by the precursor alone, or a window's upper end, is therefore no sign that it's stable. In the other limit, if its carbon can also become graphite with no barrier, which may be too easy, the precursor alone first goes on depositing at 225 °C in rev-vdW-DF2. Only bare C atoms and chains become graphite, so any other fragments can jam the face, and delay that by over 100 K. Growth counts as self-limited at 325 to 650 °C in r²SCAN+rVV10; 225 °C in optB88-vdW, though it's unlimited at a lower temperature. Only thresholds tell the two apart, so it may still rise in step with the dose. At 225 °C in optB88-vdW the cycles don't settle, but swing, and their mean is given. Such swings need the model's uniform layer, and may not be real. Near or below the simulated amounts of Si*, DFT's layers rebuild the face or react, so their saturation is unsure, and a real face may go on reacting.", "rev-vdW-DF2": 0.0, "r²SCAN+rVV10": 0.0, "optB88-vdW": 0.0, "RPBE": 0.0}, {"member": "Ni(tmeda)Cl2", "note": "Any metal from the precursor by itself grows at this compound face's rates, though it would soon cover the face, so such growth may be false. The precursor's carbon has no sink in the model's main runs, so any that stays shuts the face, and limits the growth by assumption. A lack of deposition by the precursor alone, or a window's upper end, is therefore no sign that it's stable. In the other limit, if its carbon can also become graphite with no barrier, which may be too easy, the precursor alone first goes on depositing at 350 °C in rev-vdW-DF2. Only bare C atoms and chains become graphite, so any other fragments can jam the face, and delay that by over 100 K. NiCl2 leaves as fast as its vapour pressure in the model allows at 350 to 375 °C in r²SCAN+rVV10. That rate is an upper bound, and the pressure can be several powers of ten off, so any etching, onset or end of growth there is unsure. Each functional takes free Ni(tmeda)Cl2 at its own lowest spin, with 0 unpaired electrons in rev-vdW-DF2, but 2 in r²SCAN+rVV10 and 2 in RPBE. On the face they all began from rev-vdW-DF2's spin, so one that favours another may bind it too weakly, by up to several tenths of an eV. In rev-vdW-DF2 at 50 to 400 °C a dose converts or removes nearly all of the main solid in the one layer within reach, so with a deeper reach it might go on. Near or below the simulated amounts of Si*, DFT's layers rebuild the face or react, so their saturation is unsure, and a real face may go on reacting.", "rev-vdW-DF2": 0.0, "r²SCAN+rVV10": 0.0, "optB88-vdW": 0.0, "RPBE": 0.0}, {"member": "NiCl2", "note": "For this halide the functionals may err downhill. rev-vdW-DF2's enthalpy of NiCl2(g) → Ni(s) + Cl2(g) at 25 °C is 0.29 eV, 63% under CCSD(T)'s 0.78 (which uses the metal's measured sublimation), and optB88-vdW's is near it. So their growth, above all by the precursor alone, may be false or begin too cold. Any metal from the precursor by itself grows at this compound face's rates, though it would soon cover the face, so such growth may be false. In rev-vdW-DF2 NiCl2's dose is over 10,000 times its vapour pressure at 50 to 275 °C, so it would probably just condense there. The model doesn't let it, so any growth there may be false. Growth counts as self-limited at 225 to 250 °C in r²SCAN+rVV10; 425 to 650 °C in RPBE, though it's unlimited at a lower temperature. Only thresholds tell the two apart, so it may still rise in step with the dose. At 75 °C in r²SCAN+rVV10 the cycles don't settle, but swing, and their mean is given. Such swings need the model's uniform layer, and may not be real. In rev-vdW-DF2 at 50 to 400 °C a dose converts or removes nearly all of the main solid in the one layer within reach, so with a deeper reach it might go on. Near or below the simulated amounts of Si*, DFT's layers rebuild the face or react, so their saturation is unsure, and a real face may go on reacting.", "rev-vdW-DF2": 0.0, "r²SCAN+rVV10": 0.0, "optB88-vdW": 0.0, "RPBE": 0.0}, {"member": "NiCp(NO)", "note": "As the precursor lands, a ligand already lets go of much of its hold on the metal, so its binding includes that, and its first barriers aren't those of the whole molecule. Whether a search finds such a form is partly chance, and can make similar precursors' binding differ by over 2 eV. The precursor's carbon has no sink in the model's main runs, so any that stays shuts the face, and limits the growth by assumption. A lack of deposition by the precursor alone, or a window's upper end, is therefore no sign that it's stable. In the other limit, if its carbon can also become graphite with no barrier, which may be too easy, the precursor alone first goes on depositing at 475 °C in rev-vdW-DF2. Only bare C atoms and chains become graphite, so any other fragments can jam the face, and delay that by over 100 K. Near or below the simulated amounts of Si*, DFT's layers rebuild the face or react, so their saturation is unsure, and a real face may go on reacting.", "rev-vdW-DF2": 0.0, "r²SCAN+rVV10": 0.0, "optB88-vdW": 0.0, "RPBE": 0.0}, {"member": "NiCp2", "note": "The precursor's carbon has no sink in the model's main runs, so any that stays shuts the face, and limits the growth by assumption. A lack of deposition by the precursor alone, or a window's upper end, is therefore no sign that it's stable. In the other limit, if its carbon can also become graphite with no barrier, which may be too easy, the precursor alone first goes on depositing at 450 °C in rev-vdW-DF2. Only bare C atoms and chains become graphite, so any other fragments can jam the face, and delay that by over 100 K. Near or below the simulated amounts of Si*, DFT's layers rebuild the face or react, so their saturation is unsure, and a real face may go on reacting.", "rev-vdW-DF2": 0.0, "r²SCAN+rVV10": 0.0, "optB88-vdW": 0.0, "RPBE": 0.0}], "agreement": {"margin": 25.0, "all methods but RPBE": {"on_each_member's_sign": {"agree": 0, "disagree": 0, "too_close_to_tell": 13}, "on_each_pair's_order": {"agree": 0, "disagree": 0, "too_close_to_tell": 78}}, "all methods": {"on_each_member's_sign": {"agree": 0, "disagree": 0, "too_close_to_tell": 13}, "on_each_pair's_order": {"agree": 0, "disagree": 0, "too_close_to_tell": 78}}, "r²SCAN+rVV10 against rev-vdW-DF2": {"on_each_member's_sign": {"agree": 0, "disagree": 0, "too_close_to_tell": 13}, "on_each_pair's_order": {"agree": 0, "disagree": 0, "too_close_to_tell": 78}, "mean_difference": 0.0, "mean_absolute_difference_as_percent_of_the_mean_size": null, "mean_absolute_difference_in_changes_between_members_as_percent_of_their_mean_size": null}, "optB88-vdW against rev-vdW-DF2": {"on_each_member's_sign": {"agree": 0, "disagree": 0, "too_close_to_tell": 13}, "on_each_pair's_order": {"agree": 0, "disagree": 0, "too_close_to_tell": 78}, "mean_difference": 0.0, "mean_absolute_difference_as_percent_of_the_mean_size": null, "mean_absolute_difference_in_changes_between_members_as_percent_of_their_mean_size": null}, "RPBE against rev-vdW-DF2": {"on_each_member's_sign": {"agree": 0, "disagree": 0, "too_close_to_tell": 13}, "on_each_pair's_order": {"agree": 0, "disagree": 0, "too_close_to_tell": 78}, "mean_difference": 0.0, "mean_absolute_difference_as_percent_of_the_mean_size": null, "mean_absolute_difference_in_changes_between_members_as_percent_of_their_mean_size": null}}}]}